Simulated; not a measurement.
{"series": "Defects on a site of Ga in zinc-blende GaP, at the charge +1", "what_changes": "the guest", "about": "These values are gathered from the members' own records, and the series may have further members that aren't given here. A pair of members is compared in the methods that have both. The methods disagree on it if two put it in opposite orders, each by more than any stated margin, and it's otherwise too close to tell if one is within that margin. Signs are counted likewise. A percentage is null where the mean size is within the margin. Agreement between methods doesn't show that they're right.", "quantities": [{"quantity": "the relaxation volume with the Fermi level tied to the conduction band's edge, in Å³", "methods_and_checks": ["Plane-wave PAW DFT, from supercells' stresses, with each method on its own lattice. Against measurements, and as a share of their mean size, HSE06 missed the volumes of 12 dopants in Si, Ge, GaAs and diamond by 20% on average, the pressure shifts of 16 levels in Si, Ge, GaAs and InP by 19%, and the traceless dipoles of 6 defects in Si and diamond by 26%, with every clear sign right. Most of those levels' shifts are largely the band's own. No other host was checked, and so no oxide or nitride."], "members": [{"member": "As on a site of Ga", "HSE06": 2.9, "DD-r²SCAN": 3.5, "r²SCAN": 3.7}, {"member": "Cr on a site of Ga", "HSE06": -2.9, "DD-r²SCAN": -2.6, "r²SCAN": -3.5}, {"member": "Hf on a site of Ga", "HSE06": 9.7, "DD-r²SCAN": 10.1, "r²SCAN": 10.0}, {"member": "Ir on a site of Ga", "HSE06": -6.1, "DD-r²SCAN": -5.5, "r²SCAN": -5.6}, {"member": "Mo on a site of Ga", "HSE06": 1.0, "DD-r²SCAN": 1.8, "r²SCAN": 1.6}, {"member": "Nb on a site of Ga", "HSE06": 5.2, "DD-r²SCAN": 6.0, "r²SCAN": 5.9}, {"member": "Os on a site of Ga", "HSE06": -5.7, "DD-r²SCAN": -5.0, "r²SCAN": -5.1}, {"member": "P on a site of Ga", "HSE06": -3.1, "DD-r²SCAN": -2.3, "r²SCAN": -2.2}, {"member": "Pt on a site of Ga", "HSE06": -5.1, "DD-r²SCAN": -4.5, "r²SCAN": -4.6}, {"member": "Re on a site of Ga", "HSE06": -2.6, "DD-r²SCAN": -2.0, "r²SCAN": -2.1}, {"member": "Rh on a site of Ga", "HSE06": -6.8, "DD-r²SCAN": -6.1, "r²SCAN": -6.2}, {"member": "Ru on a site of Ga", "HSE06": -6.8, "DD-r²SCAN": -6.0, "r²SCAN": -6.1}, {"member": "Sb on a site of Ga", "HSE06": 12.3, "DD-r²SCAN": 12.8, "r²SCAN": 13.1}, {"member": "Si on a site of Ga", "HSE06": -6.4, "DD-r²SCAN": -5.7, "r²SCAN": -5.6}, {"member": "Ta on a site of Ga", "HSE06": 5.1, "DD-r²SCAN": 5.7, "r²SCAN": 5.5}, {"member": "Tc on a site of Ga", "HSE06": -3.4, "DD-r²SCAN": -2.7, "r²SCAN": -2.9}, {"member": "Ti on a site of Ga", "HSE06": 2.2, "DD-r²SCAN": 3.0, "r²SCAN": 3.0}, {"member": "W on a site of Ga", "HSE06": 1.3, "DD-r²SCAN": 1.9, "r²SCAN": 1.7}, {"member": "Zr on a site of Ga", "HSE06": 10.5, "DD-r²SCAN": 11.2, "r²SCAN": 11.2}], "agreement": {"margin": 0.7, "all methods": {"on_each_member's_sign": {"agree": 19, "disagree": 0}, "on_each_pair's_order": {"agree": 153, "disagree": 0, "too_close_to_tell": 18}}, "DD-r²SCAN against HSE06": {"on_each_member's_sign": {"agree": 19, "disagree": 0}, "on_each_pair's_order": {"agree": 153, "disagree": 0, "too_close_to_tell": 18}, "mean_difference": 0.647, "mean_absolute_difference_as_percent_of_the_mean_size": 12.4, "mean_absolute_difference_in_changes_between_members_as_percent_of_their_mean_size": 2.1}, "r²SCAN against HSE06": {"on_each_member's_sign": {"agree": 19, "disagree": 0}, "on_each_pair's_order": {"agree": 154, "disagree": 0, "too_close_to_tell": 17}, "mean_difference": 0.553, "mean_absolute_difference_as_percent_of_the_mean_size": 11.8, "mean_absolute_difference_in_changes_between_members_as_percent_of_their_mean_size": 4.3}}}]}